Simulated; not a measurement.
{"material": "I4/mmm Ca₄As₂O(001) on P4/nmm BaHCl(001)", "family": "junctions of semiconductors and insulators", "design": {"substrate": "BaHCl", "film": "Ca4As2O", "fit": 1}, "method": "One abrupt interface between two stoichiometric slabs in vacuum, at 0 K, with the film strained to the substrate. Indices are on the axes of each space group's standard setting. Each crystal was relaxed beforehand in r²SCAN+rVV10 in VASP. The learned potential PET-MAD ranked its faces and endings, and with D3 chose the arrangement, and but for magnetic metals and some other magnets set the film's thinning and inner displacements and each slab's far face, which DFT holds as they are. r²SCAN+rVV10 in our DFT code (PAW, 480 eV, dipole correction) relaxed up to 6 Å on each side of the interface, and the same atoms of each slab alone, for up to three pairs of endings. The values are those of the pair with the highest work of separation less the cost of its two cuts, which is the potential's less what the bare slabs gain in DFT. Band edges are those of the unstrained bulk crystals in HSE06, plus any spin–orbit shift from r²SCAN in VASP, lined up by the atoms' potentials in each slab's middle, and followed to the interface along any field there.", "check_against_measurements": {"summary": "The valence offsets were compared with published measurements on 103 pairs, whatever face was measured, and the conduction offsets on 40, many of them derived from measured gaps. They were 0.91 and 0.93 eV off (root mean square). Half of the valence offsets were within 0.38 eV, but 19 missed by over 1 eV, and the worst by 3.9 eV. Sorted afterwards, those with a face that is said to be made neutral by a partly filled plane, or with a warning of a field, did no better than predicting no change, and those with a gap of over 6 eV were about 1.2 eV off. The work and the dipole are unchecked. About a fifth of the library was added after this comparison: most of its magnets, ordered alloys and semimetals, every crystal of over 24 atoms, and those with Pr, Nd or a noble gas.", "properties": {"valence offset": {"bar": "missed, with a mean error in a change of 0.92 eV, against a bar of 0.35 and 1.76 for predicting no change", "least_change_taken_as_resolved": "0.95 eV"}, "conduction offset": {"bar": "missed, with a mean error in a change of 0.70 eV, against a bar of 0.35 and 1.42 for predicting no change", "least_change_taken_as_resolved": "0.95 eV"}}}, "known_limit": "Our DFT code often warns that a k-mesh, which is shifted off Γ, lacks the crystal's symmetry. For 107 bulk crystals with that warning, the HSE06 gaps were within 0.1 eV of VASP's. Its effect on the slabs is untested.", "warnings": ["Nothing tests how far the two crystals would react in time, or whether this interface could be grown. Other faces, endings or oxygen contents can give very different values."], "substrate": {"formula": "BaHCl", "space_group": "P4/nmm", "lattice_lengths_A": [4.369, 4.369, 7.188], "face": "(001)", "cells_in_the_ending": 1, "outer_planes_before_relaxing": "Cl, Ba at 1.0 Å, H₂ at 2.5 Å", "on_the_relaxed_bare_face": "each element's outermost atom lies at a depth of 0.0 Å for Cl, 1.0 Å for Ba and 2.5 Å for H", "hse06_gap_eV": 4.43, "r2scan_rvv10_gap_without_spin_orbit_coupling_eV": 3.65, "spin_orbit_coupling_included": true, "bare_ionisation_energy_eV": 6.41, "bare_electron_affinity_eV": 1.98}, "film": {"formula": "Ca4As2O", "space_group": "I4/mmm", "lattice_lengths_A": [4.53, 4.53, 15.358], "face": "(001)", "cells_in_the_ending": 1, "outer_planes_before_relaxing": "Ca, As at 0.5 Å, Ca₂O at 2.6 Å", "on_the_relaxed_bare_face": "each element's outermost atom lies at a depth of 0.0 Å for Ca, 0.4 Å for As and 2.5 Å for O", "note": "The lattice lengths are the unstrained crystal's, and the bare levels the strained film's.", "hse06_gap_eV": 1.86, "r2scan_rvv10_gap_without_spin_orbit_coupling_eV": 1.55, "spin_orbit_coupling_included": true, "bare_ionisation_energy_eV": 3.61, "bare_electron_affinity_eV": 1.75}, "fit": "1 cell of Ca₄As₂O(001) on 1 of BaHCl(001), with [100] along [100], in 19.1 Å² and 39 atoms; the film is strained by −3.6% and −3.6% in the plane and +1.8% along its normal", "values": {"valence_offset_eV": 2.08, "conduction_offset_eV": -0.5, "work_of_separation_J_per_m2": 0.82, "shortest_distance_across_A": 2.68, "interface_dipole_eV": -0.73, "alignment": "straddling (type I), with the lower conduction edge in Ca₄As₂O and the higher valence edge in Ca₄As₂O"}, "standard_errors": {}, "definitions": {"valence_offset_eV": "The film's valence edge less the substrate's.", "conduction_offset_eV": "The film's conduction edge less the substrate's.", "work_of_separation_J_per_m2": "The energy to part the interface into two relaxed slabs, with the film still strained.", "shortest_distance_across_A": "The shortest distance between an atom of the substrate and one of the film.", "interface_dipole_eV": "How far joining raises the film's levels against the substrate's, from where a common vacuum level puts them."}, "search": ["the learned potential PET-MAD, with D3's dispersion, relaxed 32 placings, and has a work of separation of 0.91 J/m² for this one", "BaHCl ends, before relaxing and in one cell of its face, in Cl, Ba at 1.0 Å, H₂ at 2.5 Å", "Ca₄As₂O ends, before relaxing and in one cell of its face, in Ca, As at 0.5 Å, Ca₂O at 2.6 Å"], "other_endings": [], "bonding": "shortest distance across 2.68 Å (Ca–Cl, the film's atom first); contacts within 1.17 times their covalent radii and 0.7 Å of both atoms' shortest: Ca–Cl 5.2 per nm² at 2.68 Å, As–Ba 5.2 per nm² at 3.79 Å", "structure": {"cell_A": [[4.369, 0.0, 0.0], [0.0, 4.369, 0.0], [0.0, 0.0, 56.0]], "symbols": "Cl Ba H H Ba Cl Cl Ba H H Ba Cl Cl Ba H H Ba Cl Ca As Ca Ca O As Ca Ca As Ca Ca O As Ca Ca As Ca Ca O As Ca", "substrate_atoms": 18, "positions_from_the_learned_potential_A": [[2.19, 0.0, 6.73], [0.0, 2.18, 7.77], [4.37, 4.37, 9.26], [2.18, 2.18, 9.26], [2.18, 0.0, 10.75], [0.0, 2.18, 11.74], [2.18, 0.0, 13.94], [0.0, 2.18, 14.94], [0.0, 0.0, 16.44], [2.18, 2.18, 16.44], [2.18, 0.0, 17.93], [0.0, 2.18, 18.93], [2.18, 0.0, 21.13], [4.37, 2.19, 22.14], [0.0, 4.37, 23.62], [2.18, 2.18, 23.62], [2.18, 0.0, 25.14], [4.37, 2.19, 25.84], [0.01, 2.19, 49.27], [2.19, 4.37, 48.84], [0.01, 4.37, 46.68], [2.19, 2.18, 46.68], [0.01, 2.18, 46.74], [2.19, 4.37, 44.52], [0.01, 2.18, 43.99], [2.19, 4.37, 41.55], [0.01, 2.18, 41.02], [2.19, 2.18, 38.86], [0.01, 4.37, 38.86], [2.19, 4.37, 38.86], [0.01, 2.18, 36.7], [2.19, 4.37, 36.17], [0.01, 2.18, 33.73], [2.19, 4.37, 33.2], [0.01, 4.37, 31.06], [2.19, 2.18, 31.06], [0.01, 2.18, 31.02], [2.19, 4.37, 28.85], [0.01, 2.18, 28.51]], "relaxed_positions_A": [[2.19, 0.0, 6.73], [0.0, 2.18, 7.77], [4.37, 4.37, 9.26], [2.18, 2.18, 9.26], [2.18, 0.0, 10.75], [0.0, 2.18, 11.74], [2.18, 0.0, 13.94], [0.0, 2.18, 14.94], [0.0, 0.0, 16.44], [2.18, 2.18, 16.44], [2.18, 0.0, 17.93], [0.0, 2.18, 18.93], [2.18, 0.0, 21.13], [4.37, 2.18, 22.13], [0.0, 4.37, 23.6], [2.19, 2.18, 23.6], [2.19, -0.0, 25.11], [4.37, 2.18, 25.85], [0.0, 2.19, 49.33], [2.19, 4.37, 48.9], [0.0, 4.37, 46.74], [2.19, 2.18, 46.74], [0.01, 2.18, 46.8], [2.19, 4.37, 44.58], [0.01, 2.18, 44.04], [2.19, 4.37, 41.61], [0.01, 2.18, 41.08], [2.19, 2.18, 38.92], [0.01, 4.37, 38.92], [2.19, 4.37, 38.92], [0.01, 2.18, 36.76], [2.19, 4.37, 36.23], [0.01, 2.18, 33.79], [2.19, 4.37, 33.26], [0.01, 4.37, 31.1], [2.19, 2.18, 31.1], [0.01, 2.18, 31.07], [2.19, 4.37, 28.9], [0.01, 2.18, 28.53]], "largest_force_eV_per_A": 0.049}, "notes_on_the_results": {"warnings": ["In the slab of Ca₄As₂O, the elements' potentials have shifted from the bulk's by amounts that differ by 0.26 eV, and their mean places its edges."]}, "run_times": ["structure search with the learned potential PET-MAD and D3 (39 atoms): 92 s on 16 vCPUs (Intel Xeon).", "r²SCAN+rVV10 potentials and edges of a bulk crystal in our DFT code, 2 runs (6 to 7 atoms): 5 s each on 16 vCPUs (AMD EPYC).", "HSE06 band edges of a bulk crystal in our DFT code, 2 runs (6 to 7 atoms): 6 to 9 s each on 16 vCPUs (AMD EPYC).", "r²SCAN+rVV10 relaxation of a slab in our DFT code, 3 runs (18 to 39 atoms): 23 to 132 s each on 16 vCPUs (Intel Xeon).", "r²SCAN+rVV10 single point of a slab in our DFT code, 3 runs (18 to 39 atoms): 21 to 97 s each on 16 vCPUs (Intel Xeon)."]}